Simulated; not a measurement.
{"formula": "NaRh2(P2O7)2", "space_group": "P-1", "property": "Bader charges", "method": {"name": "r²SCAN, with Bader's analysis of the density", "program": "our DFT code", "known_error": "In our tests on over 100 crystals, our DFT code's and VASP's mean charges of an element differed by 0.01 e in the median, and by about 0.3 e at most, in perchlorates, where our DFT code's match a calculation with all the electrons."}, "notes": ["Sites are numbered by element in the order of the structure's list, and are given only where an element's atoms differ by 0.05 e or more.", "A Bader charge is not an oxidation state: in a salt it's usually smaller, and in an alloy it also counts how the atoms share the space.", "Our own script averages the atoms' charges, and gives any maximum of the density on a bond between two like atoms of a non-metal or metalloid to those atoms.", "Electrons between the atoms, as in an electride, count as an atom's unless the density has a maximum there.", "The remaining notes are on the crystal's structure and ground state.", "Without a U, r²SCAN can turn an insulating oxide or halide with moments into a metal.", "r²SCAN can give a metal moments that are too large, or that the real one lacks, and can choose the wrong order."], "caution": "The crystal's structure or ground state is in some doubt; see the notes after the results.", "structure": {"cell": {"a": 4.752, "b": 6.963, "c": 7.859, "alpha": 91, "beta": 91.58, "gamma": 107.01}, "sites": [["Na", "1a", 0, 0, 0], ["Rh", "1b", 0, 0, 0.5], ["Rh", "1e", 0.5, 0.5, 0], ["P", "2i", 0.0429, 0.6318, 0.7588], ["P", "2i", 0.384, 0.7611, 0.3052], ["O", "2i", 0.1059, 0.3358, 0.0767], ["O", "2i", 0.1312, 0.8216, 0.6593], ["O", "2i", 0.1851, 0.5408, 0.3514], ["O", "2i", 0.1905, 0.9029, 0.3036], ["O", "2i", 0.3174, 0.566, 0.7899], ["O", "2i", 0.3782, 0.2034, 0.5556], ["O", "2i", 0.4897, 0.7559, 0.1227]], "relaxed_in": "r²SCAN", "starting_structure": "a guess, made by putting other elements into another crystal's structure, and relaxing or resizing it with learned potentials"}, "values": {"mean_charges_e": {"Na": 0.92, "Rh": 1.7, "P": 3.88, "O": -1.42}, "charges_of_unlike_sites_e": {"Rh1": 1.74, "Rh2": 1.67, "O1": -1.41, "O2": -1.41, "O3": -1.59, "O4": -1.38, "O5": -1.37, "O6": -1.35, "O7": -1.39}, "mean_basin_volumes_Å3": {"Na": 9.8, "Rh": 11.1, "P": 2.8, "O": 14.6}}, "ground_state": {"method": "r²SCAN", "program": "our DFT code", "energy_above_hull_meV_per_atom": 0, "magnetic_order": "ferromagnetic", "kind_of_order_is_decided_in_this_method": false}, "notes_on_the_results": {"notes": ["The remaining notes are on the crystal's structure and ground state.", "The crystal's relaxation began in space group P1 with 21 atoms in the primitive cell, and ended within 0.03 Å of the higher symmetry of space group P-1.", "The magnetic order is undecided, since the lowest states are too close to rank with confidence.", "The ground state's Fermi level lies about 0.2 eV below a gap of about 1.6 eV, with 1 hole between them for every 21 atoms. A functional without exact exchange, or a high symmetry, can spread out a carrier that the real crystal traps."]}, "run_times": {"this_property": ["Our DFT code, r²SCAN single point with Bader charges (21 atoms, 432 k-points, spin-polarised): 6.3 min on 16 vCPUs (Intel Xeon)."]}}